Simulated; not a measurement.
{"series": "Reactions with SiH2I2 in the gas: exchange of ligands, by its Si–I, at a precursor's N(CH3)2", "what_changes": "the precursor, which may be a fragment of one or the product of its earlier exchanges, and may never have been made", "about": "These values are gathered from the members' own records, and the series may have further members that aren't given here. A pair of members is compared in the methods that have both. The methods disagree on it if two put it in opposite orders, each by more than any stated margin, and it's otherwise too close to tell if one is within that margin. Signs are counted likewise. A percentage is null where the mean size is within the margin. Agreement between methods doesn't show that they're right.", "quantities": [{"quantity": "the reaction's enthalpy at 298 K, in kJ/mol", "methods_and_checks": ["Single points in def2-TZVPD in PySCF, on ωB97X-D3(BJ) structures (or in a few cases ωB97X-V's) that the learned potential OrbMol-v2 proposed, with harmonic thermal terms. Each is one reaction of free molecules in the gas, which was listed by rule, and the pair may react faster in another way. Against measurements on small molecules, ωB97M-V missed three of our five marks. Its reaction enthalpies are off by 7 kJ/mol on average (8%) in 27 cases with no transition metal, which passed, and by 20 (24%) in 14 with one, which missed. Its 16 rates of abstraction are off threefold on average, which passed. Its 12 other rates are off twentyfold, and their changes between like cases by 106%, which missed. The worst are its only two of transition metals: Ti(NMe2)4 with NH3 is ten million times too slow, for no known reason, and Fe(CO)4 with H2, which changes spin, 20,000 times too fast. Its 20 activation energies are off by 7 kJ/mol (42%), which missed. In that order CCSD(T), which lacks that Ti case, is off by 6%, 16%, elevenfold, eightfold and 21%. Four more cases have no calculated rate. Nearly all the rates are of silanes and germanes, and none is of Mo, W, Ru, Rh or Ir, nor of an exchange between centres, a silylation, an addition to an oxo or a transfer of O."], "members": [{"member": "Hf(N(CH3)2)4 + SiH2I2 → Hf(N(CH3)2)3I + SiH2IN(CH3)2", "note": "Its own record has doubts.", "ωB97M-V": -107.5, "PW6B95-D3(BJ)": -107.2, "PBE0-D3(BJ)": -104.2, "r²SCAN-D4": -106.3}, {"member": "Mo(N(CH3)2)4 + SiH2I2 → Mo(N(CH3)2)3I + SiH2IN(CH3)2", "note": "Its own record has doubts.", "ωB97M-V": -68.9, "PW6B95-D3(BJ)": -69.2, "PBE0-D3(BJ)": -65.8, "r²SCAN-D4": -66.4}, {"member": "Nb((CH3)3CN)(N(CH3)2)3 + SiH2I2 → Nb((CH3)3CN)(N(CH3)2)2I + SiH2IN(CH3)2", "note": "Its own record has doubts.", "ωB97M-V": -95.2, "PW6B95-D3(BJ)": -93.8, "PBE0-D3(BJ)": -94.2, "r²SCAN-D4": -94.0}, {"member": "SiH3N(CH3)2 + SiH2I2 → SiH3I + SiH2IN(CH3)2", "ωB97M-V": -24.1, "PW6B95-D3(BJ)": -22.0, "PBE0-D3(BJ)": -23.6, "r²SCAN-D4": -24.8}, {"member": "Ta((CH3)3CN)(N(CH3)2)3 + SiH2I2 → Ta((CH3)3CN)(N(CH3)2)2I + SiH2IN(CH3)2", "note": "Its own record has doubts.", "ωB97M-V": -83.9, "PW6B95-D3(BJ)": -82.5, "PBE0-D3(BJ)": -83.3, "r²SCAN-D4": -84.0}, {"member": "Ti(N(CH3)2)4 + SiH2I2 → Ti(N(CH3)2)3I + SiH2IN(CH3)2", "note": "Its own record has doubts.", "ωB97M-V": -99.9, "PW6B95-D3(BJ)": -101.2, "PBE0-D3(BJ)": -96.7, "r²SCAN-D4": -98.7}], "agreement": {"margin": 4.0, "all methods": {"on_each_member's_sign": {"agree": 6, "disagree": 0}, "on_each_pair's_order": {"agree": 14, "disagree": 0, "too_close_to_tell": 1}}, "PW6B95-D3(BJ) against ωB97M-V": {"on_each_member's_sign": {"agree": 6, "disagree": 0}, "on_each_pair's_order": {"agree": 15, "disagree": 0}, "mean_difference": 0.6, "mean_absolute_difference_as_percent_of_the_mean_size": 1.4, "mean_absolute_difference_in_changes_between_members_as_percent_of_their_mean_size": 4.5}, "PBE0-D3(BJ) against ωB97M-V": {"on_each_member's_sign": {"agree": 6, "disagree": 0}, "on_each_pair's_order": {"agree": 14, "disagree": 0, "too_close_to_tell": 1}, "mean_difference": 1.95, "mean_absolute_difference_as_percent_of_the_mean_size": 2.4, "mean_absolute_difference_in_changes_between_members_as_percent_of_their_mean_size": 4.6}, "r²SCAN-D4 against ωB97M-V": {"on_each_member's_sign": {"agree": 6, "disagree": 0}, "on_each_pair's_order": {"agree": 15, "disagree": 0}, "mean_difference": 0.883, "mean_absolute_difference_as_percent_of_the_mean_size": 1.4, "mean_absolute_difference_in_changes_between_members_as_percent_of_their_mean_size": 3.8}}}, {"quantity": "the enthalpy of the fastest path's highest saddle over the free reactants at 298 K, in kJ/mol", "methods_and_checks": ["Single points in def2-TZVPD in PySCF, on ωB97X-D3(BJ) structures (or in a few cases ωB97X-V's) that the learned potential OrbMol-v2 proposed, with harmonic thermal terms. Each is one reaction of free molecules in the gas, which was listed by rule, and the pair may react faster in another way. Against measurements on small molecules, ωB97M-V missed three of our five marks. Its reaction enthalpies are off by 7 kJ/mol on average (8%) in 27 cases with no transition metal, which passed, and by 20 (24%) in 14 with one, which missed. Its 16 rates of abstraction are off threefold on average, which passed. Its 12 other rates are off twentyfold, and their changes between like cases by 106%, which missed. The worst are its only two of transition metals: Ti(NMe2)4 with NH3 is ten million times too slow, for no known reason, and Fe(CO)4 with H2, which changes spin, 20,000 times too fast. Its 20 activation energies are off by 7 kJ/mol (42%), which missed. In that order CCSD(T), which lacks that Ti case, is off by 6%, 16%, elevenfold, eightfold and 21%. Four more cases have no calculated rate. Nearly all the rates are of silanes and germanes, and none is of Mo, W, Ru, Rh or Ir, nor of an exchange between centres, a silylation, an addition to an oxo or a transfer of O."], "members": [{"member": "Hf(N(CH3)2)4 + SiH2I2 → Hf(N(CH3)2)3I + SiH2IN(CH3)2", "note": "Its own record has doubts.", "ωB97M-V": -21.0, "PW6B95-D3(BJ)": -31.0, "PBE0-D3(BJ)": -27.3, "r²SCAN-D4": -19.0}, {"member": "Mo(N(CH3)2)4 + SiH2I2 → Mo(N(CH3)2)3I + SiH2IN(CH3)2", "note": "Its own record has doubts.", "ωB97M-V": 7.5, "PW6B95-D3(BJ)": -2.4, "PBE0-D3(BJ)": 10.5, "r²SCAN-D4": 20.9}, {"member": "Nb((CH3)3CN)(N(CH3)2)3 + SiH2I2 → Nb((CH3)3CN)(N(CH3)2)2I + SiH2IN(CH3)2", "note": "Its own record has doubts.", "ωB97M-V": -41.7, "PW6B95-D3(BJ)": -49.2, "PBE0-D3(BJ)": -46.6, "r²SCAN-D4": -34.8}, {"member": "SiH3N(CH3)2 + SiH2I2 → SiH3I + SiH2IN(CH3)2", "ωB97M-V": 44.6, "PW6B95-D3(BJ)": 42.1, "PBE0-D3(BJ)": 37.5, "r²SCAN-D4": 46.9}, {"member": "Ta((CH3)3CN)(N(CH3)2)3 + SiH2I2 → Ta((CH3)3CN)(N(CH3)2)2I + SiH2IN(CH3)2", "note": "Its own record has doubts.", "ωB97M-V": -20.8, "PW6B95-D3(BJ)": -31.0, "PBE0-D3(BJ)": -25.7, "r²SCAN-D4": -14.2}, {"member": "Ti(N(CH3)2)4 + SiH2I2 → Ti(N(CH3)2)3I + SiH2IN(CH3)2", "note": "Its own record has doubts.", "ωB97M-V": -11.7, "PW6B95-D3(BJ)": -24.7, "PBE0-D3(BJ)": -16.8, "r²SCAN-D4": -7.4}], "agreement": {"margin": 4.0, "all methods": {"on_each_member's_sign": {"agree": 5, "disagree": 0, "too_close_to_tell": 1}, "on_each_pair's_order": {"agree": 14, "disagree": 0, "too_close_to_tell": 1}}, "PW6B95-D3(BJ) against ωB97M-V": {"on_each_member's_sign": {"agree": 5, "disagree": 0, "too_close_to_tell": 1}, "on_each_pair's_order": {"agree": 14, "disagree": 0, "too_close_to_tell": 1}, "mean_difference": -8.85, "mean_absolute_difference_as_percent_of_the_mean_size": 36.0, "mean_absolute_difference_in_changes_between_members_as_percent_of_their_mean_size": 11.5}, "PBE0-D3(BJ) against ωB97M-V": {"on_each_member's_sign": {"agree": 6, "disagree": 0}, "on_each_pair's_order": {"agree": 14, "disagree": 0, "too_close_to_tell": 1}, "mean_difference": -4.22, "mean_absolute_difference_as_percent_of_the_mean_size": 21.2, "mean_absolute_difference_in_changes_between_members_as_percent_of_their_mean_size": 10.4}, "r²SCAN-D4 against ωB97M-V": {"on_each_member's_sign": {"agree": 6, "disagree": 0}, "on_each_pair's_order": {"agree": 14, "disagree": 0, "too_close_to_tell": 1}, "mean_difference": 5.92, "mean_absolute_difference_as_percent_of_the_mean_size": 24.1, "mean_absolute_difference_in_changes_between_members_as_percent_of_their_mean_size": 13.9}}}]}